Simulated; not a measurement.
{"formula": "Zn3(AsO4)2", "space_group": "C2/c", "property": "band gap", "method": {"name": "HSE06, without phonons or spin–orbit coupling, but for the values that name the coupling", "program": "dft", "known_error": "In our tests on crystals other than halides to which it gave 4 to 6 eV, HSE06 missed 14 measured band gaps by 0.4 eV on average, nearly always too narrow, and 28 edges of absorption by as much, either way."}, "structure": {"cell": {"a": 8.408, "b": 5.918, "c": 14.674, "beta": 107.53}, "sites": [["Zn", "4e", 0, 0.2506, 0.25], ["Zn", "8f", 0.2552, 0.0646, 0.932], ["As", "8f", 0.1515, 0.0796, 0.6298], ["O", "8f", 0.0267, 0.0333, 0.3567], ["O", "8f", 0.1003, 0.319, 0.567], ["O", "8f", 0.2089, 0.3934, 0.2615], ["O", "8f", 0.2262, 0.1073, 0.0642]], "relaxed_in": "r²SCAN", "starting_structure": "a guess, made by putting other elements into another crystal's structure, and relaxing or resizing it with learned potentials"}, "values": {"band_gap_eV": 4.51, "gap_type": "direct", "valence_top_at": "Γ", "conduction_bottom_at": "Γ", "least_direct_gap_eV": 4.51, "band_gap_with_spin_orbit_eV": 4.51}, "ground_state": {"method": "r²SCAN", "program": "dft", "energy_above_hull_meV_per_atom": 0, "band_gap_eV": 3.15, "magnetic_order": "none"}, "notes_on_the_results": {"notes": ["Spin–orbit coupling doesn't change the gap in r²SCAN on this structure, and so is taken not to change HSE06's."]}, "run_times": {"this_property": ["HSE06 single point with band energies (26 atoms, 15 k-points, bands at 5 k-points): 24 s on 16 vCPUs (AMD EPYC).", "r²SCAN+SOC single point with band energies (26 atoms, 24 k-points, with a search for the band edges over many further k-points): 24 s on 16 vCPUs (AMD EPYC).", "Together these used 13 vCPU-minutes.", "Of these, the runs added for a study of the band edges with spin–orbit coupling (methods run: r²SCAN+SOC) used 6.4 vCPU-minutes.", "A calculation may also rest on runs that weren't added for it."]}}